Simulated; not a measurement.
{"reaction": "TaHBr4 + H2 → TaH2Br3 + HBr", "what": "Hydrogenolysis in the gas: one H of H2 takes the place of Br on Ta, and that leaves with the other.", "about": "One reaction of two uncharged molecules in the gas. The first is a precursor for atomic layer or chemical vapour deposition, a fragment of one or the product of its earlier exchanges, and the other a co-reactant, etchant, by-product or radical that it may meet. Such reactions run where doses overlap, and are only analogues of those on a surface. The reaction was listed by rule, so the same pair may react faster in another way, and its molecules may never have been made. Each is taken as a monomer, though some, such as BH3 and many of Al's, dimerise. Formulas show which atoms are joined, and no multiple bonds.", "method": {"program": "PySCF 2.15.1, in Gaussian basis sets with density fitting. Elements beyond Kr have scalar-relativistic core potentials, and lighter ones no relativity.", "search": "The learned potential OrbMol-v2 searched each molecule's shapes, conformers and spins. It sought the path from random guesses with the bonds half made, and by drawing the free molecules together, and followed each saddle down on both sides. Isomers of one complex are taken to interconvert freely.", "structures": "The lowest few forms of each molecule and the lowest path's saddles were relaxed in ωB97X-D3(BJ), in def2-TZVP with def2-SVP on C and H. So were that path's intermediates, and the reactants' complex and the deepest one where the potential binds them by over 34 kJ/mol, in one whole spin. That functional also gave the harmonic vibrations (by finite differences), the dipoles, the Mayer bond orders and the Hirshfeld charges, whose free atoms are spherical, spin-restricted Hartree–Fock ones.", "energies": "Single points on those structures in def2-TZVPD, with no counterpoise correction. ωB97M-V is the main method, and each molecule has the spin that is lowest in it. Open shells are unrestricted, and so is a singlet saddle, pair's complex or molecule with a partly filled d shell, where ωB97X-D3(BJ) finds that lower. Those states were tested for stability only in that functional, from which the others start. The d⁰ molecules of Cr, Ru and Os were tested too, unless a doubt says otherwise, but are taken as open shells only where all four functionals prefer that by 8 kJ/mol or more, since exact exchange favours it. Other singlet molecules are restricted and untested. r²SCAN has no exact exchange, and usually puts barriers too low. Spin–orbit coupling is left out, but for the levels of free O, OH and halogen atoms, which are from separate first-order PBE0 runs in our DFT code.", "CCSD(T)": "On restricted Hartree–Fock orbitals with a frozen core, in def2-TZVPP, plus MP2's change on going to def2-QZVPP. It isn't extrapolated to a complete basis. Transition metals' outer s and p shells, and the d shells of Ga to Br and In to I, are correlated in these valence bases with no counterpoise correction, which overbinds their saddles and complexes (by up to 26 kJ/mol, or 39%, in a few tests in MP2).", "thermal_terms": "Ideal gases at 1 bar, of rigid rotors with unscaled harmonic vibrations, each in one conformer. The entropy of modes under about 100 cm⁻¹ is damped by Grimme's formula. All the methods share these terms.", "rates": "Transition-state theory from the free reactants over each saddle, with Eckart's tunnelling. That is in series with their meeting, as hard spheres 5 Å across, and with the products' parting, by detailed balance with such a meeting (or for a single product, with its falling apart at kT/h). They're forward rates, in the limit of high pressure, with any complex in a steady state. An error of 10 kJ/mol changes one eightfold at 300 °C. The shared entropies' error can be tenfold too, and isn't in the spread."}, "known_errors": ["Against measurements on small molecules, ωB97M-V missed three of our five marks. Its reaction enthalpies are off by 7 kJ/mol on average (8%) in 27 cases with no transition metal, which passed, and by 20 (24%) in 14 with one, which missed. Its 16 rates of abstraction are off threefold on average, which passed. Its 12 other rates are off twentyfold, and their changes between like cases by 106%, which missed. The worst are its only two of transition metals: Ti(NMe2)4 with NH3 is ten million times too slow, for no known reason, and Fe(CO)4 with H2, which changes spin, 20,000 times too fast. Its 20 activation energies are off by 7 kJ/mol (42%), which missed. In that order CCSD(T), which lacks that Ti case, is off by 6%, 16%, elevenfold, eightfold and 21%. Four more cases have no calculated rate. Nearly all the rates are of silanes and germanes, and none is of Mo, W, Ru, Rh or Ir, nor of an exchange between centres, a silylation, an addition to an oxo or a transfer of O.", "In 47 random cases with a rate, most of them small, a separate search from other random starts gave one over ten times higher in 1 (2%), by 300,000 times, and over ten times lower in 2.", "DFT refines only the potential's lowest saddle for a stage, unless that fails. "], "molecules": {"TaHBr4": {"spin": "singlet", "reacting_bonds": ["Ta–Br 2.41 Å, order 1.21"], "charges_e": ["Ta +0.47"], "dipole_D": 0.52, "symmetry_number": 2}, "H2": {"spin": "singlet", "reacting_bonds": ["H–H 0.76 Å, order 1.00"], "dipole_D": 0.0, "symmetry_number": 2}, "TaH2Br3": {"spin": "singlet", "reacting_bonds": ["Ta–H 1.74 Å, order 0.97"], "charges_e": ["Ta +0.48"], "dipole_D": 0.52, "symmetry_number": 2}, "HBr": {"spin": "singlet", "reacting_bonds": ["H–Br 1.42 Å, order 0.99"], "dipole_D": 0.95, "symmetry_number": 1}}, "reaction_enthalpy_at_298_K_kJ_mol": {"ωB97M-V": 125.0, "PW6B95-D3(BJ)": 136.2, "PBE0-D3(BJ)": 131.8, "r²SCAN-D4": 138.7, "CCSD(T)": 132.7, "range": "13.7 kJ/mol, 10% of their mean size", "signs": "agree"}, "of_which_zero_point_kJ_mol": 6.7, "reaction_entropy_at_298_K_J_mol_K": 30.9, "ωB97M-V_reaction_free_energy_at_1_bar_kJ_mol": {"100 °C": 113.2, "200 °C": 110.0, "300 °C": 107.0, "400 °C": 104.0}, "paths": [{"whole_spin": "singlet", "tries": 192, "path": "The lowest found. A lower one may exist.", "stages": [{"saddle_between": "the reactants' complex and the products' complex, by descents in DFT", "imaginary_mode_cm-1": "393i", "enthalpy_over_the_free_reactants_at_298_K_kJ_mol": {"ωB97M-V": 125.2, "PW6B95-D3(BJ)": 132.1, "PBE0-D3(BJ)": 125.3, "r²SCAN-D4": 134.2, "CCSD(T)": 127.3, "range": "9.0 kJ/mol, 7% of their mean size", "signs": "agree"}, "of_which_zero_point_kJ_mol": 7.4, "entropy_at_298_K_J_mol_K": -104.5, "parting": ["Ta–Br 2.91 Å, order 0.39", "H–H 1.48 Å, order 0.07"], "forming": ["Ta–H 1.78 Å, order 0.84", "H–Br 1.47 Å, order 0.81"], "charge_on_the_first_reactants_atoms_e": 0.0, "structure_Å": "Ta 0.00 0.00 0.00; Br 1.72 0.30 -1.72; Br -1.55 -1.00 -2.25; Br 0.69 1.28 1.88; Br -0.11 -2.33 0.71; H -1.70 0.15 0.34; H -0.81 1.30 -0.90; H -1.41 0.43 -1.94"}]}], "rates": {"°C": [100, 200, 300, 400], "log10_rate_constant_cm3_per_molecule_and_s": {"ωB97M-V": [-29.4, -25.6, -23.1, -21.4], "PW6B95-D3(BJ)": [-30.4, -26.4, -23.8, -21.9], "PBE0-D3(BJ)": [-29.5, -25.6, -23.1, -21.4], "r²SCAN-D4": [-30.7, -26.6, -24.0, -22.1], "CCSD(T)": [-29.7, -25.9, -23.3, -21.5], "range": [1.3, 1.0, 0.9, 0.7]}, "ωB97M-V_log10_chance_per_collision": [-20.6, -16.9, -14.4, -12.7], "ωB97M-V_limited_at_300_°C_by": "a saddle", "ωB97M-V_tunnelling_factor_at_the_highest_saddle": [1.1, 1.0, 1.0, 1.0]}, "run_times": ["search over shapes, conformers and spins, with the learned potential OrbMol-v2, 4 runs (2 to 6 atoms): 12 to 24 s each on 4 vCPUs (AMD EPYC, Intel Xeon).", "ωB97X-D3(BJ) relaxations and vibrations, and single points in four functionals, in PySCF, 3 runs (6 atoms): 346 to 645 s each on 8 vCPUs (AMD EPYC, Intel Xeon).", "ωB97X-D3(BJ) relaxations and vibrations, and single points in four functionals, in PySCF, 2 runs (2 atoms): 8 to 10 s each on 4 vCPUs (AMD EPYC).", "search for a reaction's path, with the learned potential OrbMol-v2, 2 runs (8 atoms): 196 to 313 s each on 16 vCPUs (AMD EPYC).", "ωB97X-D3(BJ) saddle search and vibrations, and single points in four functionals, in PySCF (8 atoms): 4,117 s on 8 vCPUs (Intel Xeon).", "CCSD(T) in a triple-zeta basis, and MP2 in that and a quadruple-zeta one, in PySCF, 3 runs (6 to 8 atoms): 317 to 1,977 s each on 16 vCPUs (AMD EPYC).", "CCSD(T) in a triple-zeta basis, and MP2 in that and a quadruple-zeta one, in PySCF, 2 runs (2 atoms): 4 to 6 s each on 4 vCPUs (AMD EPYC).", "search for forms with the ligands in other places, with the learned potential OrbMol-v2 (6 atoms): 31 s on 4 vCPUs (AMD EPYC)."]}